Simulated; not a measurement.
{"series": "Adsorption of SiMe3(NMe2) on bare TiO₂ and SrTiO₃", "what_changes": "the form and face", "about": "These values are gathered from the members' own records, and the series may have further members that aren't given here. A pair of members is compared in the methods that have both. The methods disagree on it if two put it in opposite orders, each by more than any stated margin, and it's otherwise too close to tell if one is within that margin. Signs are counted likewise. A percentage is null where the mean size is within the margin. Agreement between methods doesn't show that they're right.", "quantities": [{"quantity": "adsorption energy, in eV", "methods_and_checks": ["Plane-wave PAW DFT, with one adsorbate in a periodic slab's cell. A learned potential proposed the poses, r²SCAN+rVV10 relaxed the best, and the other functionals took its lowest structure, which they relaxed again on metals and left as it was elsewhere, so another form may be lower in them. Each value is for the lowest structure found in which the adsorbate stays whole, counted from the clean slab and the free adsorbate, and is negative for binding. A member that reacted in every start, or in effect in its lowest structure, is missing. Reactions weren't searched for and no barrier was calculated, so a member with no remark on a lower product may be only metastable too. Members can also differ in their cell, as each one's coverage shows, and unlike surfaces in their slab's thickness and in how fully they're ended."], "members": [{"member": "bare rutile TiO₂(110)", "note": "0.9 per nm²; N bonded to the surface's Ti at 2.62 Å; its class is unchecked against measurements", "r²SCAN+rVV10": -1.17, "rev-vdW-DF2": -0.92, "RPBE-D3": -1.11, "HSE06-D3": -1.31, "ωB97M-V": -1.26}, {"member": "bare anatase TiO₂(101)", "note": "0.9 per nm²; N bonded to the surface's Ti at 2.39 Å; its class is unchecked against measurements", "r²SCAN+rVV10": -1.25, "rev-vdW-DF2": -1.02, "RPBE-D3": -1.19, "HSE06-D3": -1.37, "ωB97M-V": -1.32}, {"member": "bare anatase TiO₂(001)", "note": "0.8 per nm²; N bonded to the surface's Ti at 2.19 Å; counted from another form of the clean slab, 0.31 eV below its first in r²SCAN+rVV10; counted from a metastable form of the clean slab; its class is unchecked against measurements; its own record has a doubt", "r²SCAN+rVV10": -2.08, "rev-vdW-DF2": -1.77, "RPBE-D3": -1.84, "HSE06-D3": -2.24, "ωB97M-V": -2.14}, {"member": "bare tetragonal SrTiO₃(001), TiO₂-ended", "note": "0.8 per nm²; N bonded to the surface's Ti at 2.30 Å; the search also met a lower product of a reaction, at -1.64 eV in r²SCAN+rVV10; its class is unchecked against measurements", "r²SCAN+rVV10": -1.61, "rev-vdW-DF2": -1.38, "RPBE-D3": -1.66, "HSE06-D3": -1.81, "ωB97M-V": -1.74}, {"member": "bare tetragonal SrTiO₃(001), SrO-ended", "note": "0.8 per nm²; N bonded to the surface's Sr at 2.83 Å; its class is unchecked against measurements", "r²SCAN+rVV10": -1.05, "rev-vdW-DF2": -0.88, "RPBE-D3": -1.08, "HSE06-D3": -1.33, "ωB97M-V": -1.09}], "agreement": {"margin": 0.05, "all methods": {"on_each_member's_sign": {"agree": 5, "disagree": 0}, "on_each_pair's_order": {"agree": 8, "disagree": 0, "too_close_to_tell": 2}}, "rev-vdW-DF2 against r²SCAN+rVV10": {"on_each_member's_sign": {"agree": 5, "disagree": 0}, "on_each_pair's_order": {"agree": 9, "disagree": 0, "too_close_to_tell": 1}, "mean_difference": 0.238, "mean_absolute_difference_as_percent_of_the_mean_size": 16.6, "mean_absolute_difference_in_changes_between_members_as_percent_of_their_mean_size": 12.0}, "RPBE-D3 against r²SCAN+rVV10": {"on_each_member's_sign": {"agree": 5, "disagree": 0}, "on_each_pair's_order": {"agree": 9, "disagree": 0, "too_close_to_tell": 1}, "mean_difference": 0.056, "mean_absolute_difference_as_percent_of_the_mean_size": 6.1, "mean_absolute_difference_in_changes_between_members_as_percent_of_their_mean_size": 26.8}, "HSE06-D3 against r²SCAN+rVV10": {"on_each_member's_sign": {"agree": 5, "disagree": 0}, "on_each_pair's_order": {"agree": 8, "disagree": 0, "too_close_to_tell": 2}, "mean_difference": -0.18, "mean_absolute_difference_as_percent_of_the_mean_size": 12.6, "mean_absolute_difference_in_changes_between_members_as_percent_of_their_mean_size": 15.2}, "ωB97M-V against r²SCAN+rVV10": {"on_each_member's_sign": {"agree": 5, "disagree": 0}, "on_each_pair's_order": {"agree": 10, "disagree": 0}, "mean_difference": -0.078, "mean_absolute_difference_as_percent_of_the_mean_size": 5.4, "mean_absolute_difference_in_changes_between_members_as_percent_of_their_mean_size": 8.4}}}]}